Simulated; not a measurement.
{"formula": "Fr2KPdF6", "space_group": "I4/mmm", "property": "Bader charges", "method": {"name": "r²SCAN, with Bader's analysis of the density", "program": "our DFT code", "known_error": "In our tests on over 100 crystals, our DFT code's and VASP's mean charges of an element differed by 0.01 e in the median, and by about 0.3 e at most, in perchlorates, where our DFT code's match a calculation with all the electrons."}, "notes": ["Sites are numbered by element in the order of the structure's list, and are given only where an element's atoms differ by 0.05 e or more.", "A Bader charge is not an oxidation state: in a salt it's usually smaller, and in an alloy it also counts how the atoms share the space.", "Our own script averages the atoms' charges, and gives any maximum of the density on a bond between two like atoms of a non-metal or metalloid to those atoms.", "The values leave out spin–orbit coupling.", "The remaining notes are on the crystal's structure and ground state.", "Rough estimates, from structures that learned potentials relaxed, put some other structures of this formula higher, and DFT didn't calculate them.", "Nearly all the compounds of Fr from which the hull is built are copies of like elements' compounds, so a missing competing phase is likelier than usual.", "r²SCAN can choose the wrong magnetic order, or give one to a crystal that really has none."], "caution": "The crystal's structure or ground state is in some doubt; see the notes after the results.", "structure": {"cell": {"a": 6.434, "c": 9.513}, "sites": [["Fr", "4d", 0, 0.5, 0.25], ["K", "2a", 0, 0, 0], ["Pd", "2b", 0, 0, 0.5], ["F", "4e", 0, 0, 0.2693], ["F", "8h", 0.2835, 0.2835, 0]], "relaxed_in": "r²SCAN", "starting_structure": "a guess, made by putting other elements into another crystal's structure, with its cell estimated from like compounds, by learned potentials and a fit to DFT's volumes"}, "values": {"mean_charges_e": {"Fr": 0.94, "K": 0.89, "Pd": 1.59, "F": -0.73}, "charges_of_unlike_sites_e": {"F1": -0.78, "F2": -0.7}, "mean_basin_volumes_Å3": {"Fr": 37.6, "K": 18.0, "Pd": 12.1, "F": 15.3}}, "ground_state": {"method": "r²SCAN", "program": "our DFT code", "energy_above_hull_meV_per_atom": 0, "magnetic_order": "antiferromagnetic"}, "notes_on_the_results": {"notes": ["The remaining notes are on the crystal's structure and ground state.", "Without a U, the gap in r²SCAN of a compound with moments on an open d shell can be several times too narrow."]}, "run_times": {"this_property": ["Our DFT code, r²SCAN single point with Bader charges (20 atoms, 108 k-points, spin-polarised): 35 s on 16 vCPUs (Intel Xeon)."]}}